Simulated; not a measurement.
{"formula": "Ca4GeAs", "space_group": "P4/mmm", "property": "plasma frequency and Fermi velocity", "method": {"name": "r²SCAN", "program": "The DFT code and BoltzTraP2 26.3.1", "known_error": "In our tests on 28 metals, its plasma frequencies missed the measured ones by 13% in the median and were mostly too high, most of all in the magnets Fe and FeSn, at 1.7 and 2.6 times the measured."}, "notes": ["BoltzTraP2 interpolated the bands from 126 irreducible k-points. The sums over the Fermi surface are at 300 K, without spin–orbit coupling. The plasma frequency is Drude's, unscreened. All electrons are taken to have one mean free path λ, which isn't calculated. Correlations that make electrons heavier are left out."], "values": {"plasma_frequency_eV": 2.62, "rms_fermi_velocity_1e5_m_per_s": 4.21, "resistivity_times_mean_free_path_1e-16_ohm_m2": 30.9, "lowest_plasma_frequency_eV": 2.53, "highest_plasma_frequency_eV": 2.79, "resistivity_times_mean_free_path_along_best_axis_1e-16_ohm_m2": 26.8, "resistivity_times_mean_free_path_along_worst_axis_1e-16_ohm_m2": 33.4}, "structure": {"cell": {"a": 5.001, "c": 7.056}, "sites": [["Ca", "4i", 0, 0.5, 0.2478], ["Ge", "1a", 0, 0, 0], ["As", "1d", 0.5, 0.5, 0.5]], "relaxed_in": "r²SCAN", "starting_structure": "a guess, made by putting other elements into a known structure and scaling its cell"}, "ground_state": {"method": "r²SCAN", "program": "dft", "energy_above_hull_meV_per_atom": 21, "magnetic_order": "none"}, "notes_on_the_results": {"notes": ["The plasma frequency is 2.53 eV in the ab plane and 2.79 along c, with a root mean square of 2.62. On their own k-mesh, these sums have 0.44 states per eV and atom at the Fermi level.", "The resistivity times λ is 33.4 × 10⁻¹⁶ Ω m² in the ab plane and 26.8 along c, with a harmonic mean of 30.9."]}, "run_times": {"this_property": ["r²SCAN single point with band energies, 2 runs (6 atoms, 256 k-points): 15 s (bands at 126 k-points) and 16 s (bands at 54 k-points) on 4 vCPUs (AMD EPYC).", "r²SCAN single point with band energies (6 atoms, 256 k-points, bands at 320 k-points): 8 s on 16 vCPUs (AMD EPYC).", "BoltzTraP2, band interpolation and Boltzmann transport, 2 runs (6 atoms, 2 bands): 3 s (54 irreducible k-points) and 3 s (126 irreducible k-points) on 4 vCPUs (AMD EPYC).", "Together these used 4.6 vCPU-minutes."]}}